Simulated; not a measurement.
{"material": "F-43m BN(100) on P-4m2 AlGaAs₂(001) [zincblende (100)]", "family": "junctions of semiconductors and insulators", "design": {"substrate": "AlGaAs2", "film": "BN F-43m", "fit": 1}, "method": "One abrupt interface between two stoichiometric slabs in vacuum, at 0 K, with the film strained to the substrate. Indices are on the axes of each space group's standard setting. Each crystal was relaxed beforehand in r²SCAN+rVV10 in VASP. The learned potential PET-MAD ranked its faces and endings, and with D3 chose the arrangement, and but for magnetic metals and some other magnets set the film's thinning and inner displacements and each slab's far face, which DFT holds as they are. r²SCAN+rVV10 in our DFT code (PAW, 480 eV, dipole correction) relaxed up to 6 Å on each side of the interface, and the same atoms of each slab alone, for up to three pairs of endings. The values are those of the pair with the highest work of separation less the cost of its two cuts, which is the potential's less what the bare slabs gain in DFT. A further search with PET-MAD and D3 then tried AlGaAs₂(001) with endings that keep alternate atoms of a plane, as on a chessboard. Its best pair of endings was relaxed in the same way, with its next if that was within 0.5 J/m², unless the potential put them over 1.5 J/m² behind the first search's best. They're ranked against single points of the first search's leading pair on that build, whose relaxed bare film they use where they share it. In that ranking the cuts' costs are from the bare slabs' DFT energies, with the potential's allowance for one face of a slab having relaxed more than the other. Any lead of under 0.4 J/m² then counts as a tie, as does one against a further pair that rests on the cost of a slab whose two faces are unlike. Band edges are those of the unstrained bulk crystals in HSE06, plus any spin–orbit shift, lined up by the atoms' potentials in each slab's middle, and followed to the interface along any field there. The spin–orbit shifts of AlGaAs₂ are from r²SCAN in VASP.", "check_against_measurements": {"summary": "The valence offsets were compared with published measurements on 103 pairs, whatever face was measured, and the conduction offsets on 40, many of them derived from measured gaps. They were 0.91 and 0.93 eV off (root mean square). Half of the valence offsets were within 0.38 eV, but 19 missed by over 1 eV, and the worst by 3.9 eV. Sorted afterwards, those with a face that is said to be made neutral by a partly filled plane, or with a warning of a field, did no better than predicting no change, and those with a gap of over 6 eV were about 1.2 eV off. The work and the dipole are unchecked. About a fifth of the library was added after this comparison: most of its magnets, ordered alloys and semimetals, every crystal of over 24 atoms, and those with Pr, Nd or a noble gas.", "properties": {"valence offset": {"bar": "missed, with a mean error in a change of 0.92 eV, against a bar of 0.35 and 1.76 for predicting no change", "least_change_taken_as_resolved": "0.95 eV"}, "conduction offset": {"bar": "missed, with a mean error in a change of 0.70 eV, against a bar of 0.35 and 1.42 for predicting no change", "least_change_taken_as_resolved": "0.95 eV"}}}, "known_limit": "Our DFT code often warns that a k-mesh, which is shifted off Γ, lacks the crystal's symmetry. For 107 bulk crystals with that warning, the HSE06 gaps were within 0.1 eV of VASP's. Its effect on the slabs is untested.", "warnings": ["Under this face, AlGaAs₂'s ordered cell has planes with unlike shares of Ga and Al, where a random alloy's are alike. So its bare levels and the values belong to this ordering and ending, and needn't be the alloy's.", "AlGaAs₂ is a small ordered cell, which stands for a crystal whose mixed atoms are usually disordered. Its gap and band edges may differ from a random one's by a few tenths of an eV.", "Nothing tests how far the two crystals would react in time, or whether this interface could be grown. Other faces, endings or oxygen contents can give very different values."], "caution": "Some of these results are doubtful; see the notes after them.", "substrate": {"formula": "AlGaAs2", "space_group": "P-4m2", "lattice_lengths_A": [3.996, 3.996, 5.672], "face": "(001)", "cells_in_the_ending": 2, "outer_planes_before_relaxing": "As, Al₂ at 1.4 Å, As₂ at 2.8 Å", "on_the_relaxed_bare_face": "each element's outermost atom lies at a depth of 0.0 Å for As, 1.8 Å for Al and 4.5 Å for Ga", "hse06_gap_eV": 1.75, "r2scan_rvv10_gap_without_spin_orbit_coupling_eV": 1.46, "spin_orbit_coupling_included": true, "bare_ionisation_energy_eV": null, "bare_electron_affinity_eV": null}, "film": {"formula": "BN", "space_group": "F-43m", "lattice_lengths_A": [3.611, 3.611, 3.611], "face": "(100)", "cells_in_the_ending": 2, "outer_planes_before_relaxing": "N, B₂ at 0.9 Å, N₂ at 1.8 Å, B₂ at 2.7 Å", "on_the_relaxed_bare_face": "each element's outermost atom lies at a depth of 0.0 Å for N and 0.9 Å for B", "note": "The lattice lengths are the unstrained crystal's, and the bare levels the strained film's.", "hse06_gap_eV": 5.79, "r2scan_rvv10_gap_without_spin_orbit_coupling_eV": 4.95, "spin_orbit_coupling_included": false, "bare_ionisation_energy_eV": null, "bare_electron_affinity_eV": null}, "fit": "10 cells of BN(100) on 4 of AlGaAs₂(001), in 63.9 Å² and 224 atoms; the film is strained by −1.0% and −1.0% in the plane and +0.5% along its normal", "values": {"valence_offset_eV": -2.34, "conduction_offset_eV": 1.71, "work_of_separation_J_per_m2": null, "shortest_distance_across_A": 1.81, "interface_dipole_eV": null, "alignment": "straddling (type I), with the lower conduction edge in AlGaAs₂ and the higher valence edge in AlGaAs₂"}, "standard_errors": {"work_of_separation_J_per_m2": null, "valence_offset_eV": 0.69, "conduction_offset_eV": 0.69, "interface_dipole_eV": null, "shortest_distance_across_A": 0.03}, "definitions": {"valence_offset_eV": "The film's valence edge less the substrate's.", "conduction_offset_eV": "The film's conduction edge less the substrate's.", "work_of_separation_J_per_m2": "The energy to part the interface into two relaxed slabs, with the film still strained.", "shortest_distance_across_A": "The shortest distance between an atom of the substrate and one of the film.", "interface_dipole_eV": "How far joining raises the film's levels against the substrate's, from where a common vacuum level puts them.", "standard_errors": "Rough allowances for tied endings, a field in a slab, charge in r²SCAN's bands or a semimetal's gap on the k-mesh. They aren't statistical, and leave out the method's own error."}, "search": ["AlGaAs₂(001) is made neutral by a partly filled outer plane, and ends, before relaxing and in 2 cells of its face, in As, Al₂ at 1.4 Å, As₂ at 2.8 Å", "BN(100) is made neutral by a partly filled outer plane, and ends, before relaxing and in 2 cells of its face, in N, B₂ at 0.9 Å, N₂ at 1.8 Å, B₂ at 2.7 Å", "AlGaAs₂'s indices are on its ordered cell's axes, and its (001) is the (100) face of its parent zincblende"], "other_endings": null, "bonding": "shortest distance across 1.81 Å (N–Al, the film's atom first); contacts within 1.17 times their covalent radii and 0.7 Å of both atoms' shortest: N–Al 7.8 per nm² at 1.81–2.06 Å, N–As 3.1 per nm² at 1.99–2.00 Å, B–As 6.3 per nm² at 2.12–2.23 Å, B–Al 1.6 per nm² at 2.20 Å", "structure": {"cell_A": [[0.0, 7.992, 0.0], [-7.992, 0.0, 0.0], [0.0, 0.0, 51.2]], "symbols": "As Ga Ga As As Al Al As As Ga Ga As As Al Al As As Ga Ga As As Al Al As As Ga Ga As As Al Al As As Ga Ga As As Al Al As As Ga Ga As As Al Al As As Ga Ga As As Al Al As As Ga Ga As As Al Al As N B B N N B B N N B B N N B B N N B B N N B B N N B B N N B B N N B B N N B B N N B B N N B B N N B B N N B B N N B B N N B B N N B B N N B B N N B B N N B B N N B B N N B B N N B B N N B B N N B B N N B B N N B B N N B B N N B B N N B B N N B B N N B B N N B B N N B B N N B B N N B B N N B B N N B B N N B B N N B B N", "substrate_atoms": 64, "positions_from_the_learned_potential_A": [[-5.99, 3.99, 6.77], [-0.51, 7.99, 8.57], [-7.48, 4.0, 8.56], [-7.99, 5.99, 9.9], [-0.0, 2.0, 9.9], [-2.0, 5.97, 11.33], [-2.0, 2.02, 11.33], [-5.99, 4.0, 12.74], [-2.0, 4.0, 12.74], [0.0, 0.0, 14.16], [0.0, 4.0, 14.16], [0.0, 5.99, 15.58], [0.0, 2.0, 15.58], [-2.0, 5.99, 16.99], [-2.0, 2.0, 16.99], [-5.99, 4.0, 18.41], [-2.0, 4.0, 18.41], [0.0, 0.0, 19.83], [0.0, 4.0, 19.83], [0.0, 5.99, 21.25], [0.0, 2.0, 21.25], [-2.0, 5.99, 22.67], [-2.0, 2.0, 22.67], [-5.94, 4.0, 24.09], [-2.07, 3.97, 24.08], [-7.94, 0.04, 25.44], [-0.02, 3.99, 25.37], [-0.3, 6.0, 26.73], [-7.56, 2.06, 26.84], [-2.32, 6.34, 28.18], [-1.41, 2.13, 28.3], [-1.99, 4.26, 29.29], [-2.0, 7.98, 6.77], [-4.51, 4.0, 8.57], [-3.49, 7.99, 8.56], [-4.0, 2.0, 9.9], [-4.0, 5.99, 9.9], [-5.99, 1.97, 11.33], [-5.99, 6.02, 11.33], [-2.0, 0.0, 12.74], [-5.99, 0.0, 12.74], [-4.0, 4.0, 14.16], [-4.0, 0.0, 14.16], [-4.0, 2.0, 15.58], [-4.0, 5.99, 15.58], [-5.99, 2.0, 16.99], [-5.99, 5.99, 16.99], [-2.0, 0.0, 18.41], [-5.99, 0.0, 18.41], [-4.0, 4.0, 19.83], [-4.0, 0.0, 19.83], [-4.0, 2.0, 21.25], [-4.0, 5.99, 21.25], [-5.99, 2.0, 22.67], [-5.99, 5.99, 22.67], [-2.01, 0.01, 24.11], [-5.96, 0.01, 24.05], [-4.0, 3.94, 25.62], [-4.03, 0.04, 25.55], [-3.7, 1.93, 27.14], [-4.35, 6.0, 26.98], [-5.66, 1.89, 28.62], [-6.48, 5.73, 28.28], [-7.38, 7.77, 29.33], [-6.21, 2.87, 44.43], [-7.14, 2.55, 43.47], [-0.47, 4.77, 43.47], [-7.8, 3.66, 42.64], [-5.4, 4.46, 42.64], [-7.39, 6.44, 41.71], [-6.61, 4.08, 41.71], [-6.2, 2.86, 40.82], [-7.0, 5.26, 40.82], [-7.4, 2.46, 39.91], [-0.21, 4.86, 39.91], [-7.8, 3.66, 39.0], [-5.4, 4.46, 39.0], [-7.4, 6.46, 38.1], [-6.6, 4.06, 38.1], [-6.2, 2.86, 37.19], [-7.0, 5.26, 37.19], [-5.8, 5.66, 36.28], [-0.21, 4.86, 36.28], [-7.8, 3.66, 35.38], [-5.4, 4.46, 35.38], [-7.4, 6.46, 34.47], [-6.6, 4.06, 34.47], [-6.21, 2.86, 33.57], [-7.0, 5.26, 33.53], [-5.79, 5.65, 32.65], [-0.2, 4.85, 32.61], [-7.81, 3.62, 31.73], [-5.38, 4.43, 31.76], [-7.27, 6.21, 30.71], [-6.55, 3.87, 30.8], [-6.86, 4.99, 29.89], [-7.8, 7.66, 44.43], [-0.75, 7.35, 43.47], [-2.07, 1.58, 43.47], [-1.41, 0.47, 42.64], [-7.0, 1.27, 42.64], [-1.0, 3.25, 41.71], [-0.22, 0.88, 41.71], [-7.8, 7.66, 40.82], [-0.61, 2.06, 40.82], [-1.01, 7.26, 39.91], [-1.81, 1.66, 39.91], [-1.41, 0.47, 39.0], [-7.0, 1.26, 39.0], [-1.01, 3.26, 38.1], [-0.21, 0.87, 38.1], [-7.8, 7.66, 37.19], [-0.61, 2.06, 37.19], [-7.4, 2.46, 36.28], [-1.81, 1.66, 36.28], [-1.41, 0.47, 35.38], [-7.0, 1.26, 35.38], [-1.01, 3.26, 34.47], [-0.21, 0.87, 34.47], [-7.8, 7.65, 33.54], [-0.62, 2.06, 33.58], [-7.43, 2.46, 32.69], [-1.81, 1.65, 32.69], [-1.41, 0.45, 31.75], [-7.03, 1.29, 31.77], [-1.01, 3.14, 30.86], [-0.24, 0.95, 30.83], [-0.73, 2.02, 29.99], [-3.01, 1.27, 44.43], [-3.94, 0.95, 43.47], [-5.27, 3.18, 43.47], [-4.61, 2.06, 42.64], [-2.21, 2.86, 42.64], [-4.2, 4.84, 41.71], [-3.41, 2.48, 41.71], [-3.01, 1.27, 40.82], [-3.81, 3.66, 40.82], [-4.2, 0.87, 39.91], [-5.0, 3.26, 39.91], [-4.6, 2.06, 39.0], [-2.21, 2.86, 39.0], [-4.2, 4.86, 38.1], [-3.41, 2.46, 38.1], [-3.01, 1.26, 37.19], [-3.8, 3.66, 37.19], [-2.61, 4.06, 36.28], [-5.0, 3.26, 36.28], [-4.6, 2.06, 35.38], [-2.21, 2.86, 35.38], [-4.2, 4.86, 34.47], [-3.41, 2.46, 34.47], [-3.01, 1.26, 33.56], [-3.8, 3.67, 33.57], [-2.59, 4.07, 32.7], [-5.01, 3.27, 32.72], [-4.61, 2.08, 31.76], [-2.22, 2.85, 31.79], [-4.13, 4.63, 31.02], [-3.48, 2.7, 31.04], [-3.72, 3.68, 30.0], [-4.61, 6.06, 44.43], [-5.54, 5.75, 43.47], [-6.86, 7.97, 43.47], [-6.2, 6.86, 42.64], [-3.8, 7.66, 42.64], [-5.8, 1.65, 41.71], [-5.01, 7.28, 41.71], [-4.6, 6.06, 40.82], [-5.4, 0.47, 40.82], [-5.8, 5.66, 39.91], [-6.6, 0.07, 39.91], [-6.2, 6.86, 39.0], [-3.8, 7.66, 39.0], [-5.8, 1.66, 38.1], [-5.0, 7.26, 38.1], [-4.6, 6.06, 37.19], [-5.4, 0.47, 37.19], [-4.2, 0.87, 36.28], [-6.6, 0.07, 36.28], [-6.2, 6.86, 35.38], [-3.8, 7.66, 35.38], [-5.8, 1.66, 34.47], [-5.0, 7.26, 34.47], [-4.6, 6.06, 33.55], [-5.41, 0.47, 33.54], [-4.21, 0.9, 32.68], [-6.62, 0.08, 32.65], [-6.15, 6.82, 31.69], [-3.82, 7.71, 31.7], [-5.9, 1.88, 30.88], [-5.11, 7.57, 30.95], [-5.54, 0.51, 29.92], [-1.41, 4.47, 44.43], [-2.35, 4.15, 43.47], [-3.67, 6.37, 43.47], [-3.01, 5.26, 42.64], [-0.61, 6.06, 42.64], [-2.6, 0.05, 41.71], [-1.81, 5.68, 41.71], [-1.41, 4.46, 40.82], [-2.21, 6.86, 40.82], [-2.61, 4.06, 39.91], [-3.41, 6.46, 39.91], [-3.01, 5.26, 39.0], [-0.61, 6.06, 39.0], [-2.61, 0.07, 38.1], [-1.81, 5.66, 38.1], [-1.41, 4.46, 37.19], [-2.21, 6.86, 37.19], [-1.01, 7.26, 36.28], [-3.41, 6.46, 36.28], [-3.01, 5.26, 35.38], [-0.61, 6.06, 35.38], [-2.61, 0.07, 34.47], [-1.81, 5.66, 34.47], [-1.4, 4.47, 33.55], [-2.2, 6.86, 33.54], [-0.97, 7.23, 32.64], [-3.42, 6.47, 32.68], [-3.02, 5.33, 31.73], [-0.58, 6.03, 31.65], [-2.52, 7.88, 30.95], [-1.85, 5.81, 30.78], [-2.21, 7.03, 29.88]], "relaxed_positions_A": [[-5.99, 3.99, 6.77], [-0.51, 7.99, 8.57], [-7.48, 4.0, 8.56], [-7.99, 5.99, 9.9], [-0.0, 2.0, 9.9], [-2.0, 5.97, 11.33], [-2.0, 2.02, 11.33], [-5.99, 4.0, 12.74], [-2.0, 4.0, 12.74], [0.0, 0.0, 14.16], [0.0, 4.0, 14.16], [0.0, 5.99, 15.58], [0.0, 2.0, 15.58], [-2.0, 5.99, 16.99], [-2.0, 2.0, 16.99], [-5.99, 4.0, 18.41], [-2.0, 4.0, 18.41], [0.0, 0.0, 19.83], [0.0, 4.0, 19.83], [0.0, 5.99, 21.25], [0.0, 2.0, 21.25], [-2.0, 5.99, 22.67], [-2.0, 2.0, 22.67], [-5.95, 4.0, 24.09], [-2.06, 3.98, 24.07], [-7.93, 0.12, 25.53], [-0.03, 3.96, 25.41], [-0.4, 6.02, 26.74], [-7.37, 2.13, 26.9], [-2.4, 6.38, 28.26], [-1.27, 2.08, 28.3], [-2.05, 4.2, 29.27], [-2.0, 7.98, 6.77], [-4.51, 4.0, 8.57], [-3.49, 7.99, 8.56], [-4.0, 2.0, 9.9], [-4.0, 5.99, 9.9], [-5.99, 1.97, 11.33], [-5.99, 6.02, 11.33], [-2.0, 0.0, 12.74], [-5.99, 0.0, 12.74], [-4.0, 4.0, 14.16], [-4.0, 0.0, 14.16], [-4.0, 2.0, 15.58], [-4.0, 5.99, 15.58], [-5.99, 2.0, 16.99], [-5.99, 5.99, 16.99], [-2.0, 0.0, 18.41], [-5.99, 0.0, 18.41], [-4.0, 4.0, 19.83], [-4.0, 0.0, 19.83], [-4.0, 2.0, 21.25], [-4.0, 5.99, 21.25], [-5.99, 2.0, 22.67], [-5.99, 5.99, 22.67], [-2.0, 0.02, 24.13], [-5.99, 0.01, 24.06], [-3.98, 3.91, 25.62], [-4.05, -0.02, 25.54], [-3.58, 1.87, 27.09], [-4.4, 5.95, 26.98], [-5.06, 2.2, 29.0], [-6.57, 5.7, 28.28], [-7.29, 7.81, 29.31], [-6.24, 2.81, 44.45], [-7.17, 2.5, 43.48], [-0.5, 4.72, 43.49], [-7.83, 3.61, 42.65], [-5.43, 4.41, 42.65], [-7.43, 6.39, 41.72], [-6.64, 4.03, 41.72], [-6.23, 2.81, 40.84], [-7.03, 5.21, 40.83], [-7.43, 2.41, 39.93], [-0.24, 4.81, 39.93], [-7.83, 3.61, 39.02], [-5.43, 4.41, 39.02], [-7.43, 6.4, 38.11], [-6.63, 4.01, 38.11], [-6.23, 2.81, 37.2], [-7.03, 5.21, 37.2], [-5.83, 5.6, 36.3], [-0.24, 4.81, 36.3], [-7.83, 3.61, 35.39], [-5.43, 4.41, 35.39], [-7.43, 6.4, 34.48], [-6.63, 4.01, 34.48], [-6.24, 2.81, 33.6], [-7.03, 5.21, 33.54], [-5.81, 5.59, 32.65], [-0.24, 4.81, 32.6], [-7.83, 3.58, 31.75], [-5.4, 4.34, 31.77], [-7.3, 6.21, 30.71], [-6.59, 3.86, 30.83], [-6.88, 4.96, 29.91], [-7.83, 7.61, 44.45], [-0.78, 7.29, 43.48], [-2.1, 1.52, 43.49], [-1.44, 0.41, 42.65], [-7.03, 1.21, 42.65], [-1.03, 3.19, 41.72], [-0.25, 0.83, 41.72], [-7.83, 7.6, 40.84], [-0.64, 2.01, 40.83], [-1.04, 7.2, 39.93], [-1.84, 1.61, 39.93], [-1.44, 0.41, 39.02], [-7.03, 1.21, 39.02], [-1.04, 3.21, 38.11], [-0.24, 0.81, 38.11], [-7.83, 7.6, 37.2], [-0.64, 2.01, 37.2], [-7.43, 2.41, 36.3], [-1.84, 1.61, 36.3], [-1.44, 0.41, 35.39], [-7.03, 1.21, 35.39], [-1.04, 3.21, 34.48], [-0.24, 0.81, 34.48], [-7.84, 7.59, 33.56], [-0.64, 2.01, 33.61], [-7.46, 2.42, 32.7], [-1.82, 1.6, 32.7], [-1.43, 0.43, 31.78], [-7.06, 1.23, 31.81], [-1.04, 3.1, 30.87], [-0.28, 0.91, 30.85], [-0.68, 2.0, 30.01], [-3.04, 1.21, 44.45], [-3.97, 0.9, 43.48], [-5.3, 3.12, 43.49], [-4.64, 2.01, 42.65], [-2.24, 2.81, 42.65], [-4.23, 4.79, 41.72], [-3.44, 2.43, 41.72], [-3.04, 1.21, 40.84], [-3.84, 3.61, 40.83], [-4.24, 0.81, 39.93], [-5.03, 3.21, 39.93], [-4.64, 2.01, 39.02], [-2.24, 2.81, 39.02], [-4.24, 4.81, 38.11], [-3.44, 2.41, 38.11], [-3.04, 1.21, 37.2], [-3.84, 3.61, 37.2], [-2.64, 4.01, 36.3], [-5.03, 3.21, 36.3], [-4.64, 2.01, 35.39], [-2.24, 2.81, 35.39], [-4.24, 4.81, 34.48], [-3.44, 2.41, 34.48], [-3.03, 1.21, 33.6], [-3.82, 3.61, 33.59], [-2.61, 4.0, 32.68], [-5.02, 3.18, 32.72], [-4.64, 2.0, 31.84], [-2.23, 2.8, 31.82], [-4.15, 4.46, 31.0], [-3.35, 2.18, 30.95], [-3.78, 3.5, 29.96], [-4.64, 6.01, 44.45], [-5.57, 5.69, 43.48], [-6.9, 7.92, 43.49], [-6.24, 6.8, 42.65], [-3.84, 7.6, 42.65], [-5.83, 1.59, 41.72], [-5.04, 7.22, 41.72], [-4.64, 6.0, 40.84], [-5.43, 0.41, 40.83], [-5.83, 5.6, 39.93], [-6.63, 0.01, 39.93], [-6.23, 6.8, 39.02], [-3.84, 7.6, 39.02], [-5.83, 1.61, 38.11], [-5.03, 7.2, 38.11], [-4.64, 6.0, 37.2], [-5.43, 0.41, 37.2], [-4.24, 0.81, 36.3], [-6.63, 0.01, 36.3], [-6.23, 6.8, 35.39], [-3.84, 7.6, 35.39], [-5.83, 1.61, 34.48], [-5.03, 7.2, 34.48], [-4.63, 6.0, 33.57], [-5.45, 0.4, 33.59], [-4.25, 0.82, 32.73], [-6.66, 0.02, 32.68], [-6.19, 6.77, 31.71], [-3.86, 7.66, 31.77], [-5.9, 1.73, 30.98], [-5.11, 7.54, 31.0], [-5.53, 0.5, 29.97], [-1.44, 4.41, 44.45], [-2.38, 4.09, 43.48], [-3.7, 6.32, 43.49], [-3.04, 5.21, 42.65], [-0.64, 6.0, 42.65], [-2.63, -0.01, 41.72], [-1.84, 5.62, 41.72], [-1.44, 4.41, 40.84], [-2.24, 6.8, 40.83], [-2.64, 4.01, 39.93], [-3.44, 6.4, 39.93], [-3.04, 5.21, 39.02], [-0.64, 6.0, 39.02], [-2.64, 0.01, 38.11], [-1.84, 5.6, 38.11], [-1.44, 4.41, 37.2], [-2.24, 6.8, 37.2], [-1.04, 7.2, 36.3], [-3.44, 6.4, 36.3], [-3.04, 5.21, 35.39], [-0.64, 6.0, 35.39], [-2.64, 0.01, 34.48], [-1.84, 5.6, 34.48], [-1.43, 4.42, 33.56], [-2.25, 6.8, 33.55], [-1.04, 7.2, 32.61], [-3.47, 6.42, 32.64], [-3.07, 5.24, 31.69], [-0.63, 6.0, 31.64], [-2.7, 8.24, 30.83], [-1.94, 5.86, 30.75], [-2.35, 7.07, 29.93]], "largest_force_eV_per_A": 0.165}, "notes_on_the_results": {"warnings": ["Alone, the slab of AlGaAs₂ has states deep in its gap, as a face that isn't fully reconstructed does. Its bare levels, the dipole and the work may therefore be far from a real surface's, and so may the line-up where the crystals hardly bond.", "Alone, the slab of BN has states deep in its gap, as a face that isn't fully reconstructed does. Its bare levels, the dipole and the work may therefore be far from a real surface's, and so may the line-up where the crystals hardly bond.", "The joined cell has rearranged, moving an atom of As in AlGaAs₂ by 1.4 Å, and another search could end elsewhere.", "Another arrangement ties with the reported one, so its values could have come first.", "The comparison with measurements was made on an earlier build than this pair's runs, and wasn't repeated on theirs."], "why_null": "Values of bare_ionisation_energy_eV, bare_electron_affinity_eV, work_of_separation_J_per_m2, interface_dipole_eV and other_endings that aren't known to be sound are left out."}, "run_times": ["structure search with the learned potential PET-MAD and D3 (224 atoms): 749 s on 16 vCPUs (Intel Xeon).", "r²SCAN+rVV10 potentials and edges of a bulk crystal in our DFT code, 2 runs (2 to 4 atoms): 5 to 7 s each on 16 vCPUs (AMD EPYC, Intel Xeon).", "HSE06 band edges of a bulk crystal in our DFT code, 2 runs (2 to 4 atoms): 6 to 9 s each on 16 vCPUs (AMD EPYC).", "r²SCAN+rVV10 relaxation of a slab in our DFT code, 8 runs (64 to 224 atoms): 46 to 1,060 s each on 16 vCPUs (AMD EPYC).", "r²SCAN+rVV10 single point of a slab in our DFT code, 5 runs (64 to 224 atoms): 68 to 420 s each on 16 vCPUs (AMD EPYC).", "structure search with the learned potential PET-MAD and D3 (224 atoms): 709 s on 16 vCPUs (Intel Xeon).", "r²SCAN+rVV10 single point of a slab in our DFT code, 3 runs (224 atoms): 211 to 627 s each on 16 vCPUs (AMD EPYC, Intel Xeon).", "r²SCAN+rVV10 single point of a slab in our DFT code, 5 runs (64 to 160 atoms): 71 to 125 s each on 8 vCPUs (AMD EPYC, Intel Xeon).", "potentials and band edges of a bulk crystal in our DFT code, in r²SCAN+rVV10, 2 runs (2 to 4 atoms): 10 to 11 s each on 16 vCPUs (AMD EPYC, Intel Xeon).", "r²SCAN+rVV10 relaxation of a slab in our DFT code, 2 runs (224 atoms): 708 to 1,347 s each on 16 vCPUs (AMD EPYC, Intel Xeon).", "r²SCAN+rVV10 relaxation of a slab in our DFT code, 3 runs (64 to 160 atoms): 61 to 179 s each on 8 vCPUs (AMD EPYC).", "energies of bare slabs, with their faces cut and relaxed, in the learned potential PET-MAD with D3, 2 runs (64 to 160 atoms): 31 to 41 s each on 4 vCPUs (Intel Xeon).", "HSE06 band edges of AlGaAs₂, at listed points and over the zone, in our DFT code (4 atoms): 11 s on 16 vCPUs (AMD EPYC).", "HSE06 band edges of BN, at listed points and over the zone, in our DFT code (2 atoms): 7 s on 16 vCPUs (AMD EPYC)."]}